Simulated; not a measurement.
{"material": "P4/mmm CoPt(100) on C2/m Al₂O₃(100)", "family": "metals on semiconductors and insulators", "design": {"substrate": "Al2O3 C2/m", "film": "CoPt", "fit": 1}, "method": "One abrupt interface between two stoichiometric slabs in vacuum, at 0 K, with the film strained to the substrate. Indices are on the axes of each space group's standard setting. Each crystal was relaxed beforehand in r²SCAN+rVV10 in VASP. The learned potential PET-MAD ranked its faces and endings, and with D3 chose the arrangement, and but for magnetic metals and some other magnets set the film's thinning and inner displacements and each slab's far face, which DFT holds as they are. r²SCAN+rVV10 in our DFT code (PAW, 480 eV, dipole correction) relaxed up to 6 Å on each side of the interface, and the same atoms of each slab alone, for up to three pairs of endings. The values are those of the pair with the highest work of separation less the cost of its two cuts, which is the potential's less what the bare slabs gain in DFT. Band edges are those of the unstrained bulk crystals in HSE06, plus any spin–orbit shift from r²SCAN in VASP, lined up by the atoms' potentials in each slab's middle, and followed to the interface along any field there.", "check_against_measurements": {"summary": "The barriers were compared with published measurements on 249 pairs, whatever face was measured and with a pair's two barriers related by its measured gap, and were 0.45 eV off for electrons and 0.53 for holes (root mean square), with the largest misses on wide gaps. Their differences between two substrates under one metal beat predicting none, though for electrons only narrowly without the gaps of over 5 eV, but those between two metals on one substrate didn't: they were 0.44 eV off against 0.38, though 70% of those measured at 0.2 eV or more had the right sign. The works were compared with those of 62 pairs, mostly from liquid drops on ceramics or glass and then raised by 28% (the median by which the solid metals' calculated surface energies exceed their liquids' measured surface tensions), and were 0.76 J/m² too high on average, most of all on nitrides, SiC and diamond, and their differences were worse than predicting none (1.04 against 0.54 J/m²). The dipole is unchecked. Where two metals' barriers were calculated to differ by 0.65 eV or more, the measured difference was typically a third of that, so a ranking of metals is the calculation's, and may not hold in real contacts. The 25 electron barriers that were calculated at 0.6 eV or less, with 1.5 eV or more for holes, were 0.5 eV too low on average. About a fifth of the library was added after this comparison: most of its magnets, ordered alloys and semimetals, every crystal of over 24 atoms, and those with Pr, Nd or a noble gas. Eleven electron barriers with those metals, seven of them Cr's, were then 0.77 eV off, or 0.43 without Cr on BN, which was 2.2 eV too low. Three more were stopped unfinished.", "properties": {"electron barrier": {"bar": "missed, with an error in a change of substrate of 0.63 eV, against a bar of 0.40 and 1.31 for predicting no change", "least_change_taken_as_resolved": "0.65 eV"}, "hole barrier": {"bar": "missed, with an error in a change of substrate of 0.80 eV, against a bar of 0.40 and 1.71 for predicting no change", "least_change_taken_as_resolved": "0.8 eV"}}, "failed": {"a barrier's change between two metals on one substrate": "an error of 0.44 eV, against a bar of 0.40 and 0.38 for predicting no change", "work of separation": "an error in a change of 1.04 J/m², against a bar of 0.45 and 0.54 for predicting no change"}}, "known_limit": "Against measurements of liquid metals on crystals with a gap, this method's works of separation did worse than predicting no change. They are those of ideal, clean faces, and can be many times the measured ones, above all on diamond, SiC and nitrides. Our DFT code often warns that a k-mesh, which is shifted off Γ, lacks the crystal's symmetry. For 107 bulk crystals with that warning, the HSE06 gaps were within 0.1 eV of VASP's. Its effect on the slabs is untested.", "warnings": ["Nothing tests how far the two crystals would react in time, or whether this interface could be grown. Other faces, endings or oxygen contents can give very different values."], "substrate": {"formula": "Al2O3", "space_group": "C2/m", "lattice_lengths_A": [11.754, 2.903, 5.61], "face": "(100)", "cells_in_the_ending": 1, "outer_planes_before_relaxing": "AlO₂, Al at 0.9 Å, O₂ at 2.0 Å", "on_the_relaxed_bare_face": "each element's outermost atom lies at a depth of 0.0 Å for O and 0.3 Å for Al", "hse06_gap_eV": 6.64, "r2scan_rvv10_gap_without_spin_orbit_coupling_eV": 5.57, "spin_orbit_coupling_included": false, "bare_ionisation_energy_eV": 7.94, "bare_electron_affinity_eV": 1.3}, "film": {"formula": "CoPt", "space_group": "P4/mmm", "lattice_lengths_A": [2.672, 2.672, 3.711], "face": "(100)", "cells_in_the_ending": 1, "outer_planes_before_relaxing": "Co, Pt at 1.3 Å, Co at 2.7 Å", "on_the_relaxed_bare_face": "each element's outermost atom lies at a depth of 0.0 Å for Co and 1.0 Å for Pt", "note": "The lattice lengths are the unstrained crystal's, and the bare levels the strained film's.", "bare_work_function_eV": 4.5}, "fit": "5 cells of CoPt(100) on 3 of Al₂O₃(100), with [02-1] along [011], in 48.9 Å² and 170 atoms; the film is strained by +2.4% and −3.8% in the plane and +0.8% along its normal", "values": {"electron_barrier_eV": 2.44, "hole_barrier_eV": 4.2, "work_of_separation_J_per_m2": 0.76, "shortest_distance_across_A": 2.27, "interface_dipole_eV": 0.76}, "standard_errors": {}, "definitions": {"electron_barrier_eV": "The substrate's conduction edge less the Fermi level.", "hole_barrier_eV": "The Fermi level less the substrate's valence edge.", "work_of_separation_J_per_m2": "The energy to part the interface into two relaxed slabs, with the film still strained.", "shortest_distance_across_A": "The shortest distance between an atom of the substrate and one of the film.", "interface_dipole_eV": "How far joining raises the film's levels against the substrate's, from where a common vacuum level puts them."}, "search": ["the learned potential PET-MAD, with D3's dispersion, relaxed 32 placings of 2 pairs of endings, and has a work of separation of 1.33 J/m² for this one", "Al₂O₃ ends, before relaxing and in one cell of its face, in AlO₂, Al at 0.9 Å, O₂ at 2.0 Å", "CoPt ends, before relaxing and in one cell of its face, in Co, Pt at 1.3 Å, Co at 2.7 Å", "CoPt's (100) is (110) on the fcc-like axes that are often used for it", "the potential has no spin, and was given Ni in place of Co", "in the search, ferromagnetic CoPt kept its bulk's structure throughout"], "other_endings": ["in the same DFT with CoPt ending in Pt, Co at 1.3 Å, Pt at 2.7 Å, which ranks 0.28 J/m² behind: electron barrier 2.60 eV, hole barrier 4.04 eV, dipole +0.84 eV and work of separation 0.83 J/m², with a bare work function of 4.75 eV for CoPt and Pt–O nearest across (its joined cell's furthest atom, of Pt, moved 0.16 Å)"], "bonding": "shortest distance across 2.27 Å (Co–O, the film's atom first); contacts within 1.17 times their covalent radii and 0.7 Å of both atoms' shortest: Co–Al 4.1 per nm² at 2.67–2.68 Å", "structure": {"cell_A": [[2.903, 5.61, 0.0], [-5.806, 5.61, 0.0], [0.0, 0.0, 50.4]], "symbols": "O O Al Al O O Al Al O O O O Al Al O O Al Al O O O O Al Al O O Al Al O O O O Al Al O O Al Al O O O O Al Al O O Al Al O O O O Al Al O O Al Al O O O O Al Al O O Al Al O O O O Al Al O O Al Al O O O O Al Al O O Al Al O O O O Al Al O O Al Al O O O O Al Al O O Al Al O O O O Al Al O O Al Al O O Pt Co Pt Co Pt Co Pt Co Pt Co Pt Co Pt Co Pt Co Pt Co Pt Co Pt Co Pt Co Pt Co Pt Co Pt Co Pt Co Pt Co Pt Co Pt Co Pt Co Pt Co Pt Co Pt Co Pt Co Pt Co", "substrate_atoms": 120, "positions_from_the_learned_potential_A": [[-1.45, 6.75, 7.7], [-4.35, 4.31, 7.72], [-2.9, 11.14, 7.96], [-1.45, 8.33, 8.54], [-2.9, 8.31, 9.55], [-2.9, 11.17, 9.77], [-4.35, 5.52, 10.74], [-2.9, 8.41, 11.43], [-1.45, 9.57, 11.52], [-1.45, 7.06, 11.63], [-2.9, 8.25, 13.38], [-0.0, 5.72, 13.51], [-1.45, 6.89, 13.55], [-2.9, 9.77, 14.32], [-1.45, 9.72, 15.3], [-1.45, 7.02, 15.41], [-2.9, 6.97, 16.39], [-4.35, 4.23, 17.16], [-2.9, 11.02, 17.2], [-2.9, 2.88, 17.33], [-1.45, 9.67, 19.08], [-1.45, 7.14, 19.21], [-2.9, 8.32, 19.25], [-4.35, 5.59, 20.02], [-2.9, 11.15, 21.0], [-2.9, 8.44, 21.11], [-1.45, 8.39, 22.09], [-2.9, 5.66, 22.86], [-1.45, 6.84, 22.9], [-4.35, 4.31, 23.03], [-2.9, 11.09, 24.79], [-2.9, 2.96, 24.91], [-1.45, 9.75, 24.94], [-2.92, 7.02, 25.69], [-1.45, 6.98, 26.65], [-4.34, 4.25, 26.84], [-2.9, 4.21, 27.84], [-1.45, 7.01, 28.46], [-0.03, 8.25, 28.67], [0.02, 5.77, 28.61], [-4.35, 6.75, 7.7], [1.45, 4.31, 7.72], [0.0, 5.53, 7.96], [-4.35, 8.33, 8.54], [0.0, 2.7, 9.55], [0.0, 5.56, 9.77], [1.45, 5.52, 10.74], [0.0, 2.8, 11.43], [1.45, 3.97, 11.52], [-4.35, 7.06, 11.63], [0.0, 2.64, 13.38], [-2.9, 5.72, 13.51], [-4.35, 6.89, 13.55], [-0.0, 4.16, 14.32], [1.45, 4.11, 15.3], [-4.35, 7.02, 15.41], [0.0, 1.36, 16.39], [1.45, 4.23, 17.16], [-0.0, 5.41, 17.2], [-2.9, 8.49, 17.33], [1.45, 4.06, 19.08], [-4.35, 7.14, 19.21], [0.0, 2.71, 19.25], [1.45, 5.59, 20.02], [0.0, 5.54, 21.0], [0.0, 2.83, 21.11], [-4.35, 8.39, 22.09], [0.0, 0.05, 22.86], [-4.35, 6.84, 22.9], [1.45, 4.31, 23.03], [0.01, 5.48, 24.79], [-2.9, 8.58, 24.92], [1.45, 4.14, 24.94], [0.0, 1.41, 25.69], [-4.37, 6.98, 26.7], [1.45, 4.24, 26.83], [-2.9, 9.82, 27.8], [-4.34, 7.06, 28.55], [-2.92, 8.25, 28.57], [-2.87, 5.77, 28.69], [1.45, 6.75, 7.7], [-1.45, 4.31, 7.72], [-2.9, 5.53, 7.96], [-1.45, 2.72, 8.54], [0.0, 8.31, 9.55], [-2.9, 5.56, 9.77], [-1.45, 5.52, 10.74], [0.0, 8.41, 11.43], [-1.45, 3.97, 11.52], [-1.45, 1.45, 11.63], [0.0, 8.25, 13.38], [-0.0, 0.11, 13.51], [1.45, 6.89, 13.55], [-2.9, 4.16, 14.32], [-1.45, 4.11, 15.3], [-1.45, 1.41, 15.41], [0.0, 6.97, 16.39], [-1.45, 4.23, 17.16], [-2.9, 5.41, 17.2], [-0.0, 2.88, 17.33], [-1.45, 4.06, 19.08], [-1.45, 1.53, 19.21], [-0.0, 8.32, 19.25], [-1.45, 5.59, 20.02], [-2.9, 5.54, 21.0], [-2.9, 2.83, 21.11], [-1.45, 2.78, 22.09], [0.0, 5.66, 22.86], [1.45, 6.84, 22.9], [-1.45, 4.31, 23.03], [-2.91, 5.48, 24.79], [-0.0, 2.97, 24.91], [-1.45, 4.14, 24.94], [0.02, 7.01, 25.69], [1.47, 6.99, 26.7], [-1.46, 4.22, 26.84], [-0.0, 4.21, 27.8], [1.44, 6.96, 28.55], [-0.05, 2.65, 28.71], [0.05, 0.15, 28.73], [-4.66, 7.59, 42.7], [-2.63, 6.46, 41.36], [-4.66, 7.59, 40.01], [-2.63, 6.46, 38.66], [-4.66, 7.59, 37.32], [-2.63, 6.46, 35.97], [-4.66, 7.59, 34.63], [-2.63, 6.46, 33.28], [-4.66, 7.59, 31.93], [-2.63, 6.46, 30.59], [-0.6, 5.34, 42.7], [1.44, 4.22, 41.36], [-0.6, 5.34, 40.01], [1.44, 4.22, 38.66], [-0.6, 5.34, 37.32], [1.44, 4.22, 35.97], [-0.6, 5.34, 34.63], [1.44, 4.22, 33.28], [-0.6, 5.34, 31.93], [1.44, 4.22, 30.59], [-2.34, 8.71, 42.7], [-0.31, 7.59, 41.36], [-2.34, 8.71, 40.01], [-0.31, 7.59, 38.66], [-2.34, 8.71, 37.32], [-0.31, 7.59, 35.97], [-2.34, 8.71, 34.63], [-0.31, 7.59, 33.28], [-2.34, 8.71, 31.93], [-0.31, 7.59, 30.59], [1.73, 6.46, 42.7], [-4.95, 5.34, 41.36], [1.73, 6.46, 40.01], [-4.95, 5.34, 38.66], [1.73, 6.46, 37.32], [-4.95, 5.34, 35.97], [1.73, 6.46, 34.63], [-4.95, 5.34, 33.28], [1.73, 6.46, 31.93], [-4.95, 5.34, 30.59], [-2.92, 4.22, 42.7], [-0.89, 3.1, 41.36], [-2.92, 4.22, 40.01], [-0.89, 3.1, 38.66], [-2.92, 4.22, 37.32], [-0.89, 3.1, 35.97], [-2.92, 4.22, 34.63], [-0.89, 3.1, 33.28], [-2.92, 4.22, 31.93], [-0.89, 3.1, 30.59]], "relaxed_positions_A": [[-1.45, 6.75, 7.7], [-4.35, 4.31, 7.72], [-2.9, 11.14, 7.96], [-1.45, 8.33, 8.54], [-2.9, 8.31, 9.55], [-2.9, 11.17, 9.77], [-4.35, 5.52, 10.74], [-2.9, 8.41, 11.43], [-1.45, 9.57, 11.52], [-1.45, 7.06, 11.63], [-2.9, 8.25, 13.38], [0.0, 5.72, 13.51], [-1.45, 6.89, 13.55], [-2.9, 9.77, 14.32], [-1.45, 9.72, 15.3], [-1.45, 7.02, 15.41], [-2.9, 6.97, 16.39], [-4.35, 4.23, 17.16], [-2.9, 11.02, 17.2], [-2.9, 2.88, 17.33], [-1.45, 9.67, 19.08], [-1.45, 7.14, 19.21], [-2.9, 8.32, 19.25], [-4.35, 5.59, 20.02], [-2.9, 11.15, 21.0], [-2.9, 8.44, 21.11], [-1.45, 8.39, 22.09], [-2.9, 5.66, 22.86], [-1.45, 6.84, 22.9], [-4.35, 4.31, 23.03], [-2.9, 11.09, 24.78], [-2.9, 2.96, 24.89], [-1.45, 9.74, 24.96], [-2.91, 7.02, 25.7], [-1.45, 6.98, 26.65], [-4.34, 4.24, 26.82], [-2.9, 4.21, 27.84], [-1.45, 7.01, 28.49], [-0.01, 8.25, 28.66], [0.03, 5.78, 28.61], [-4.35, 6.75, 7.7], [1.45, 4.31, 7.72], [0.0, 5.53, 7.96], [-4.35, 8.33, 8.54], [0.0, 2.7, 9.55], [0.0, 5.56, 9.77], [1.45, 5.52, 10.74], [0.0, 2.8, 11.43], [1.45, 3.97, 11.52], [-4.35, 7.06, 11.63], [0.0, 2.64, 13.38], [-2.9, 5.72, 13.51], [-4.35, 6.89, 13.55], [0.0, 4.16, 14.32], [1.45, 4.11, 15.3], [-4.35, 7.02, 15.41], [0.0, 1.36, 16.39], [1.45, 4.23, 17.16], [0.0, 5.41, 17.2], [-2.9, 8.49, 17.33], [1.45, 4.06, 19.08], [-4.35, 7.14, 19.21], [0.0, 2.71, 19.25], [1.45, 5.59, 20.02], [0.0, 5.54, 21.0], [0.0, 2.83, 21.11], [-4.35, 8.39, 22.09], [0.0, 0.05, 22.86], [-4.35, 6.84, 22.9], [1.45, 4.31, 23.03], [0.0, 5.48, 24.78], [-2.9, 8.57, 24.89], [1.45, 4.13, 24.95], [0.0, 1.41, 25.68], [-4.37, 6.98, 26.67], [1.45, 4.24, 26.81], [-2.9, 9.82, 27.8], [-4.35, 7.05, 28.52], [-2.93, 8.24, 28.58], [-2.89, 5.78, 28.69], [1.45, 6.75, 7.7], [-1.45, 4.31, 7.72], [-2.9, 5.53, 7.96], [-1.45, 2.72, 8.54], [0.0, 8.31, 9.55], [-2.9, 5.56, 9.77], [-1.45, 5.52, 10.74], [0.0, 8.41, 11.43], [-1.45, 3.97, 11.52], [-1.45, 1.45, 11.63], [0.0, 8.25, 13.38], [0.0, 0.11, 13.51], [1.45, 6.89, 13.55], [-2.9, 4.16, 14.32], [-1.45, 4.11, 15.3], [-1.45, 1.41, 15.41], [0.0, 6.97, 16.39], [-1.45, 4.23, 17.16], [-2.9, 5.41, 17.2], [0.0, 2.88, 17.33], [-1.45, 4.06, 19.08], [-1.45, 1.53, 19.21], [0.0, 8.32, 19.25], [-1.45, 5.59, 20.02], [-2.9, 5.54, 21.0], [-2.9, 2.83, 21.11], [-1.45, 2.78, 22.09], [0.0, 5.66, 22.86], [1.45, 6.84, 22.9], [-1.45, 4.31, 23.03], [-2.91, 5.48, 24.78], [-0.0, 2.96, 24.89], [-1.45, 4.13, 24.96], [0.01, 7.02, 25.7], [1.47, 6.99, 26.67], [-1.46, 4.23, 26.82], [-0.0, 4.22, 27.8], [1.45, 6.98, 28.53], [-0.04, 2.66, 28.68], [0.05, 0.15, 28.71], [-4.66, 7.59, 42.71], [-2.63, 6.46, 41.36], [-4.66, 7.59, 40.02], [-2.63, 6.46, 38.67], [-4.66, 7.59, 37.32], [-2.63, 6.46, 35.98], [-4.66, 7.58, 34.65], [-2.63, 6.46, 33.36], [-4.63, 7.52, 31.91], [-2.61, 6.46, 30.84], [-0.6, 5.34, 42.71], [1.43, 4.22, 41.36], [-0.6, 5.34, 40.02], [1.43, 4.22, 38.67], [-0.6, 5.34, 37.32], [1.43, 4.22, 35.98], [-0.6, 5.34, 34.68], [1.43, 4.22, 33.41], [-0.61, 5.37, 31.97], [1.43, 4.22, 31.06], [-2.34, 8.71, 42.71], [-0.31, 7.59, 41.36], [-2.34, 8.71, 40.02], [-0.31, 7.59, 38.67], [-2.34, 8.71, 37.32], [-0.31, 7.59, 35.98], [-2.34, 8.71, 34.68], [-0.31, 7.6, 33.36], [-2.33, 8.69, 31.97], [-0.32, 7.59, 30.84], [1.72, 6.46, 42.71], [-4.95, 5.34, 41.36], [1.72, 6.46, 40.02], [-4.95, 5.34, 38.67], [1.72, 6.46, 37.32], [-4.95, 5.34, 35.98], [1.72, 6.47, 34.65], [-4.95, 5.33, 33.34], [1.69, 6.53, 31.91], [-5.03, 5.3, 30.83], [-2.92, 4.22, 42.71], [-0.89, 3.1, 41.36], [-2.92, 4.22, 40.02], [-0.89, 3.1, 38.67], [-2.92, 4.22, 37.32], [-0.89, 3.1, 35.98], [-2.92, 4.22, 34.67], [-0.89, 3.11, 33.35], [-2.92, 4.22, 31.94], [-0.81, 3.14, 30.84]], "largest_force_eV_per_A": 0.042}, "run_times": ["structure search with the learned potential PET-MAD and D3 (170 atoms): 423 s on 16 vCPUs (AMD EPYC).", "r²SCAN+rVV10 potentials and edges of a bulk crystal in our DFT code (10 atoms): 5 s on 16 vCPUs (Intel Xeon).", "HSE06 band edges of a bulk crystal in our DFT code (10 atoms): 27 s on 16 vCPUs (Intel Xeon).", "r²SCAN+rVV10 relaxation of a slab in our DFT code, 5 runs (50 to 170 atoms): 62 to 2,569 s each on 16 vCPUs (AMD EPYC).", "r²SCAN+rVV10 single point of a slab in our DFT code, 2 runs (170 atoms): 429 to 847 s each on 60 vCPUs (Intel Xeon).", "r²SCAN+rVV10 single point of a slab in our DFT code, 3 runs (50 to 120 atoms): 101 to 364 s each on 16 vCPUs (AMD EPYC)."]}